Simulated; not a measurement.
{"formula": "Ni4GaSi", "space_group": "Pmc2_1", "property": "plasma frequency and Fermi velocity", "method": {"name": "r²SCAN", "program": "The DFT code and BoltzTraP2 26.3.1", "known_error": "In our tests on 28 metals, its plasma frequencies missed the measured ones by 13% in the median and were mostly too high, most of all in the magnets Fe and FeSn, at 1.7 and 2.6 times the measured."}, "notes": ["BoltzTraP2 interpolated the bands from 1729 irreducible k-points. The sums over the Fermi surface are at 300 K, without spin–orbit coupling. The plasma frequency is Drude's, unscreened. All electrons are taken to have one mean free path λ, which isn't calculated. Correlations that make electrons heavier are left out."], "values": {"plasma_frequency_eV": 2.89, "rms_fermi_velocity_1e5_m_per_s": 3.17, "resistivity_times_mean_free_path_1e-16_ohm_m2": 20.1, "lowest_plasma_frequency_eV": 2.42, "highest_plasma_frequency_eV": 3.6, "resistivity_times_mean_free_path_along_best_axis_1e-16_ohm_m2": 13.2, "resistivity_times_mean_free_path_along_worst_axis_1e-16_ohm_m2": 29.7}, "structure": {"cell": {"a": 3.726, "b": 7.174, "c": 4.945}, "sites": [["Ni", "2a", 0, 0.0361, 0], ["Ni", "2a", 0, 0.3029, 0.3729], ["Ni", "2b", 0.5, 0.1754, 0.7039], ["Ni", "2b", 0.5, 0.4655, 0.1107], ["Ga", "2a", 0, 0.3617, 0.8474], ["Si", "2b", 0.5, 0.1435, 0.24]], "relaxed_in": "r²SCAN", "starting_structure": "a guess, made by putting other elements into another crystal's structure, and relaxing or resizing it with learned potentials"}, "ground_state": {"method": "r²SCAN", "program": "dft", "energy_above_hull_meV_per_atom": 0, "magnetic_order": "none"}, "notes_on_the_results": {"notes": ["The plasma frequency is 3.60 eV along a, 2.48 along b and 2.42 along c, with a root mean square of 2.89. On their own k-mesh, these sums have 0.35 states per eV and atom at the Fermi level.", "The resistivity times λ is 13.2 × 10⁻¹⁶ Ω m² along a, 25.5 along b and 29.7 along c, with a harmonic mean of 20.1."]}, "run_times": {"this_property": ["r²SCAN single point with band energies, 8 runs (12 atoms, 336 k-points): from 12 s (bands at 108 k-points) to 46 s (bands at 864 k-points) on 16 vCPUs (AMD EPYC), summing to 3.7 min.", "BoltzTraP2, band interpolation and Boltzmann transport, 4 runs (12 atoms, 6 bands): from 4 s (108 irreducible k-points) to 17 s (1,729 irreducible k-points) on 4 vCPUs (AMD EPYC), summing to 32 s.", "Together these used 62 vCPU-minutes."]}}